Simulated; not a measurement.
{"formula": "CaIn2As2O7", "space_group": "R32", "property": "phonon spectrum", "method": {"name": "harmonic phonons by finite displacements in r²SCAN", "program": "Our DFT code for the forces and phonopy 4.13 for the interpolation, with our own scripts for the force constants and sums", "known_error": "In our tests of r²SCAN, 11 of 136 crystals with a measured structure had an imaginary mode, and in 7 crystals whose lowest mode was at 20i to 73i cm⁻¹, VASP's lay within 9 cm⁻¹ of it."}, "notes": ["The force constants are from frozen waves at 4 distinct wavevectors, on a superlattice that is at least 10 Å across.", "The LO–TO splitting is from Born charges and ε∞ found by perturbation theory in our DFT code with r²SCAN.", "The optical frequencies at Γ are without the shift of the longitudinal modes.", "The zone's boundary is listed only where a wave doubles the cell.", "The dispersion's lines are in the reciprocal axes of the conventional cell, and run from Γ up to the wave that doubles the primitive cell. A point with * is interpolated, which is least sure for the lowest branches, and can make a real mode imaginary. At ζ = 0 the longitudinal modes have their shift for that direction. A mode with * that lies below the lowest calculated one may be the interpolation's own error.", "A negative frequency is an imaginary one.", "Wavevectors q are in the reciprocal axes of the conventional cell.", "The remaining notes are on the crystal's structure and ground state.", "The gap in r²SCAN is typically 20 to 30% too narrow, by our tests."], "caution": "Some of these results are doubtful; see the notes after them.", "values": {"has_imaginary_modes": true, "most_imaginary_frequency_cm-1": -56, "most_imaginary_at": "q = (0, 0, 3/2)", "highest_frequency_cm-1": 887, "optical_frequencies_at_gamma_cm-1": [-51, -51, 42, 42, 89, 132, 132, 138, 164, 164, 198, 198, 223, 227, 232, 232, 244, 244, 281, 303, 500, 500, 505, 507, 507, 552, 587, 587, 601, 601, 715, 734, 860], "highest_longitudinal_frequency_at_gamma_cm-1": 887, "frequencies_at_zone_boundary_cm-1": {"q = (0, 0, 3/2)": [-56, -56, 18, 18, 38, 38, 62, 69, 137, 138, 138, 161, 161, 198, 198, 223, 231, 231, 245, 245, 261, 284, 300, 499, 499, 507, 507, 549, 557, 587, 587, 602, 602, 729, 733, 887], "q = (0, 1/2, 1)": [-49, 14, 40, 62, 72, 85, 87, 96, 123, 128, 147, 153, 171, 189, 202, 211, 221, 225, 238, 242, 262, 279, 283, 506, 507, 511, 511, 519, 532, 589, 624, 642, 681, 717, 722, 854], "q = (1/2, 0, 1/2)": [-47, 31, 54, 64, 67, 84, 88, 98, 123, 123, 148, 153, 170, 187, 203, 205, 221, 226, 229, 250, 260, 279, 283, 504, 507, 511, 512, 524, 528, 589, 620, 663, 669, 718, 722, 852]}, "dispersion_cm-1": {"(ζ, 0, 0)": {"ζ = 0": [-51, 0, 0, 0, 18, 42, 47, 89, 132, 136, 138, 164, 174, 198, 199, 223, 227, 232, 236, 244, 272, 281, 303, 500, 500, 505, 507, 524, 552, 587, 600, 601, 703, 715, 734, 860], "ζ = 3/4*": [-55, -29, 42, 46, 56, 81, 83, 89, 118, 133, 151, 153, 164, 194, 198, 209, 219, 233, 244, 253, 260, 278, 294, 502, 506, 510, 512, 525, 537, 587, 609, 636, 656, 721, 727, 866], "ζ = 1*": [-59, -51, 15, 16, 36, 42, 45, 83, 136, 136, 138, 162, 162, 197, 198, 223, 231, 232, 245, 245, 261, 283, 301, 499, 500, 507, 507, 550, 557, 587, 587, 601, 602, 728, 733, 887], "ζ = 3/2": [-49, 14, 40, 62, 72, 85, 87, 96, 123, 128, 147, 153, 171, 189, 202, 211, 221, 225, 238, 242, 262, 279, 283, 506, 507, 511, 511, 519, 532, 589, 624, 642, 681, 717, 722, 854]}, "(ζ, ζ, 0)": {"ζ = 0": [-51, 0, 0, 0, 18, 42, 47, 89, 132, 136, 138, 164, 174, 198, 199, 223, 227, 232, 236, 244, 272, 281, 303, 500, 500, 505, 507, 524, 552, 587, 600, 601, 703, 715, 734, 860], "ζ = 1/3*": [-21, 6, 39, 77, 77, 87, 87, 101, 101, 122, 145, 146, 189, 190, 193, 208, 211, 231, 240, 248, 259, 277, 279, 501, 509, 509, 518, 521, 522, 600, 637, 651, 660, 720, 721, 851], "ζ = 1/2": [-49, 14, 40, 62, 72, 85, 87, 96, 123, 128, 147, 153, 171, 189, 202, 211, 221, 225, 238, 242, 262, 279, 283, 506, 507, 511, 511, 519, 532, 589, 624, 642, 681, 717, 722, 854]}, "(0, 0, ζ)": {"ζ = 0": [-51, -51, 0, 0, 0, 42, 42, 98, 132, 132, 138, 164, 164, 198, 198, 223, 232, 232, 244, 244, 259, 281, 303, 500, 500, 507, 507, 552, 555, 587, 587, 601, 601, 727, 734, 887], "ζ = 3/4*": [-58, -48, 12, 13, 34, 37, 44, 89, 134, 135, 138, 163, 163, 197, 198, 223, 231, 232, 245, 245, 260, 282, 301, 499, 500, 507, 507, 550, 556, 587, 587, 601, 602, 728, 734, 887], "ζ = 1*": [-59, -51, 15, 16, 36, 42, 45, 83, 136, 136, 138, 162, 162, 197, 198, 223, 231, 232, 245, 245, 261, 283, 301, 499, 500, 507, 507, 550, 557, 587, 587, 601, 602, 728, 733, 887], "ζ = 3/2": [-56, -56, 18, 18, 38, 38, 62, 69, 137, 138, 138, 161, 161, 198, 198, 223, 231, 231, 245, 245, 261, 284, 300, 499, 499, 507, 507, 549, 557, 587, 587, 602, 602, 729, 733, 887]}}, "density_of_states": {"bin_width_cm-1": 50, "percent_of_modes": [6, 12, 8, 11, 14, 9, 0, 0, 0, 0, 17, 3, 5, 3, 6, 0, 0, 3], "percent_imaginary": 3.9}, "mean_frequency_cm-1": null, "zero_point_energy_meV_per_atom": null, "vibrational_entropy_J_per_K_mol_atoms": null, "isochoric_heat_capacity_J_per_K_mol_atoms": null}, "structure": {"cell": {"a": 5.402, "c": 24.955}, "sites": [["Ca", "3a", 0, 0, 0], ["In", "6c", 0, 0, 0.4215], ["As", "6c", 0, 0, 0.2394], ["O", "3b", 0, 0, 0.5], ["O", "18f", -0.0022, 0.2864, 0.2748]], "relaxed_in": "r²SCAN", "starting_structure": "a guess, made by putting other elements into a known structure and scaling its cell"}, "ground_state": {"method": "r²SCAN", "program": "our DFT code", "energy_above_hull_meV_per_atom": 154, "magnetic_order": "none"}, "notes_on_the_results": {"notes": ["There are imaginary modes at 4 of the 4 wavevectors that were calculated. The lowest calculated mode is 56i cm⁻¹ at q = (0, 0, 3/2). It has 96% of its kinetic energy on O, and moves the atoms mostly perpendicular to c. O moves furthest. So the crystal would distort at 0 K, unless zero-point motion prevents it. Heat can make such a structure stable, which harmonic phonons can't show.", "The sums over the modes don't count as values, since they need every mode to be real. With every imaginary mode, which is 3.9% of all, taken as a real one of the same size, the sums over the zone give a mean frequency of 319 cm⁻¹, a zero-point energy of 59.3 meV per atom, and at 298 K an entropy of 26.5 and a heat capacity of 19.7 J/(K·mol of atoms). The lowest gap in the spectrum runs from 303 to 499 cm⁻¹."]}, "run_times": {"this_property": ["Our DFT code, r²SCAN single point (12 atoms, 128 k-points): 18 s on 4 vCPUs (AMD EPYC).", "Our DFT code, r²SCAN single point, 58 runs: from 9 s (12 atoms, 128 k-points) to 22 s (24 atoms, 64 k-points) on 16 vCPUs (AMD EPYC), summing to 16 min.", "Our DFT code, r²SCAN DFPT permittivity and Born charges with their ground state (12 atoms, 49 k-points, further k-points of its own for the field's response): 13 s on 16 vCPUs (AMD EPYC).", "phonopy, phonon spectrum and thermal properties from given force constants (12 atoms): 4 s on 4 vCPUs (AMD EPYC).", "phonopy, phonon density of states from given force constants (12 atoms): 3 s on 4 vCPUs (AMD EPYC).", "phonopy, phonon dispersion from given force constants (12 atoms): 2 s on 4 vCPUs (AMD EPYC).", "Together these used 4.2 vCPU-hours."]}}